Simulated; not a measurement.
{"property": "nucleation of a metal on a surface: a small cluster, flat against heaped", "metal": "Co", "atoms": 5, "substrate": "bare rutile TiO₂(110)", "series": ["Co clusters on bare rutile TiO₂(110), by the number of atoms", "Clusters of 5 atoms on bare rutile TiO₂(110), by the metal", "Clusters of 5 Co atoms, by the substrate"], "slab": "The slab was cut from the bulk crystal, with 3 trilayers, of which the lowest is held. Its back has split water, which stands in for the crystal below. Its cell has 126 atoms. Binding on this face swings with the number of layers. The slab's highest filled level lies in its lower half, about 0.3 eV inside the upper half's gap.", "method": "Plane-wave PAW DFT, with a dipole correction, a 2×2 k-mesh and 0.03 eV of Gaussian smearing, from which the energies are extrapolated to none. r²SCAN+rVV10 (cutoff 570 eV) chose the structures. PBEsol (510 eV) and rev-vdW-DF2 (510 eV) relaxed those again wherever they give a value, with no wider search. All are on r²SCAN+rVV10's lattice. In the DFT code each final energy had a search for lower electronic states with collinear spins, which doesn't try every magnetic order. There is no spin–orbit, zero-point or thermal term, and no vibrations were calculated. The free atom is in each method's lowest state, which needn't be the real atom's.", "search": "The learned potentials PET-MAD-S v1.6.0 and PET-OMat-S v1.0.0 (with D3) and a third one relaxed 550 random, grown and altered starts, some of them as deep as the lone adatom, and any that split or came within 4.3 Å of its periodic image was dropped. r²SCAN+rVV10 at 450 eV on a 1×1 k-mesh shifted off Γ began to relax 29 of their low structures, and went on with 8, of which 4 had the full settings. A potential also chose some of the relaxations' steps, but every structure here ends on DFT's own forces (at most 0.06 eV/Å, or 0.08 in the other relaxed methods). The lone adatom was relaxed from a structure that another search had found.", "definitions": "A cluster is heaped if an atom sits on top of others, or stands over 1.2 Å above one and clearly further from the slab, so an upright one counts. Any other is called flat, and can be tilted, puckered or even three-dimensional. Either may be a saddle. One under which a bond of the slab has parted counts apart, as reacted. Reactions, alloying and defects weren't searched for. But for their difference, the energies are of the lower of flat and heaped, and a positive binding is a gain.", "known_errors": "This method missed our own marks against measurements. In r²SCAN+rVV10, dimers' binding on metals had a median error of 47% (0.09 eV; always guessing the measured median gives 34%), too strong in 6 of 14, with the right sign in 10 of 11 changes over 0.1 eV. Lone atoms' binding, nearly all on metals, had a median error of 26% (0.53 eV; always guessing the measured median gives 15%), too strong in 21 of 26, with the right sign in 48 of 62 changes over 0.1 eV. Whether the flat cluster of six is the lower gave the observed wetting in 50 of 59 pairs, and wrongly said 'wets' in 9 and 'does not wet' in 0, while guessing that metals alone are wetted gets 50. No nitride, silica or passivated face was among these. A search of twice the effort from another seed, on 25 random pairs of this sort, ended over 0.1 eV lower for 8 of 129 structures and as much higher for 1 (by at most 1.2 eV, or 11% of that one's binding against free atoms). It found 6 forms that the first hadn't, and missed 3. With a denser mesh (and a metal one layer thicker) or a wider sheet, the binding per atom of 12 clusters of four against free atoms moved by at most 0.09 eV (2%). Heaped less flat moved by at most 0.11 eV (10% of its mean size), but for one case whose new search missed the lowest heap, by 2.0 eV.", "doubts": ["Some of these results are doubtful; see the notes after them."], "energies_eV": {"heaped less flat, for the whole cluster (positive if flat is lower)": {"r²SCAN+rVV10": -0.12, "PBEsol": -1.12, "rev-vdW-DF2": -0.84}, "binding per atom, against lone adatoms": {"r²SCAN+rVV10": -0.03, "PBEsol": 0.01, "rev-vdW-DF2": 0.24}, "binding of the last atom, against a lone adatom": {"r²SCAN+rVV10": 0.35, "PBEsol": 0.81, "rev-vdW-DF2": 0.91}, "energy per atom over the bulk metal": {"r²SCAN+rVV10": 1.55, "PBEsol": 1.73, "rev-vdW-DF2": 1.63}, "binding per atom, against free atoms": {"r²SCAN+rVV10": 3.34, "PBEsol": 4.09, "rev-vdW-DF2": 3.54}, "binding against two clusters, of 3 and 2 atoms": {"r²SCAN+rVV10": 0.48, "PBEsol": 0.9}}, "agreement_on_the_sign": {"heaped less flat, for the whole cluster (positive if flat is lower)": "all 3 methods agree", "binding per atom, against lone adatoms": "too close to tell, as a value is within 0.04 eV of zero"}, "structures_in_r²SCAN+rVV10": {"surface_cell_ang": [[10.97, 0.0], [3.31, 10.46]], "flat": {"shape": "planar", "raised_atoms": 0, "distances_between_neighbours_ang": [2.28, 2.28, 2.31, 2.31, 2.58, 2.58, 2.71], "each_atom's_nearest_in_the_slab_ang": ["O 1.95", "O 2.01", "O 1.95", "O 2.01, O 2.08", "O 2.01, O 2.08"], "heights_over_the_clean_slab's_highest_atom_but_H_ang": [0.97, 0.68, 0.97, 0.73, 0.73], "largest_move_of_a_slab_atom_but_H_ang": 0.47, "bader_charge_e": 1.7, "atoms'_Hirshfeld_moments_muB": [2.1, 1.9, 2.1, 2.1, 2.1], "moment_of_the_cell_muB": 9.3, "work_function_eV": 4.08, "binding_within_the_cluster_lifted_off_and_frozen_eV": 9.36, "binding_of_that_frozen_cluster_to_the_slab_eV": 7.23, "distance_to_its_periodic_image_ang": 6.7, "atoms_from_its_middle_ang": ["Co -0.31 -1.87 0.15", "Co -0.29 0.39 -0.14", "Co 1.88 -0.27 0.15", "Co 1.16 2.19 -0.08", "Co -2.44 -0.44 -0.09"], "nearest_slab_atoms_ang": ["O 2.98 -1.58 -0.78", "O 0.61 -3.32 -0.78", "O -0.65 0.89 -2.04", "O -3.13 -0.90 -1.92", "O 1.81 2.71 -1.92", "O -2.92 1.46 -0.78", "O -0.51 3.22 -0.78", "Ti 1.34 0.72 -2.14", "Ti -1.09 -1.06 -2.14", "O -1.68 -2.93 -2.08", "O 3.30 0.72 -2.08", "O 0.83 -1.13 -2.39", "Ti 0.51 4.32 -1.98", "Ti -4.28 0.81 -1.98", "O 1.71 5.13 -0.81", "O -5.40 -0.08 -0.81", "Ti -1.85 2.51 -1.94", "Ti 1.96 -2.69 -2.05", "Ti 4.41 -0.95 -1.91", "Ti -0.43 -4.50 -1.91", "Ti -3.55 -2.73 -2.31", "Ti 3.67 2.56 -2.31"]}, "heaped": {"shape": "three-dimensional", "raised_atoms": 1, "distances_between_neighbours_ang": [2.25, 2.25, 2.28, 2.29, 2.56, 2.57, 2.57, 2.7], "each_atom's_nearest_in_the_slab_ang": ["O 1.97, O 2.07", "O 1.97, O 2.07", "O 2.00, O 2.04", "Ti 3.36", "O 2.00, O 2.04"], "heights_over_the_clean_slab's_highest_atom_but_H_ang": [0.72, 0.72, 0.6, 1.99, 0.6], "largest_move_of_a_slab_atom_but_H_ang": 0.26, "bader_charge_e": 1.7, "atoms'_Hirshfeld_moments_muB": [1.9, 1.9, 2.1, 2.3, 2.1], "moment_of_the_cell_muB": 9.6, "work_function_eV": 4.07, "binding_within_the_cluster_lifted_off_and_frozen_eV": 9.87, "binding_of_that_frozen_cluster_to_the_slab_eV": 6.84, "distance_to_its_periodic_image_ang": 7.4, "atoms_from_its_middle_ang": ["Co 0.24 1.85 -0.21", "Co 1.83 -0.33 -0.21", "Co -0.28 -1.79 -0.33", "Co 0.00 0.00 1.06", "Co -1.79 0.27 -0.33"], "nearest_slab_atoms_ang": ["O 2.52 -2.02 -0.94", "O -1.16 3.01 -0.94", "O 0.12 -3.67 -0.90", "O -3.46 1.22 -0.90", "O -1.34 0.62 -2.28", "O 0.19 -1.46 -2.29", "O 1.16 2.39 -1.97", "O 2.63 0.39 -1.97", "Ti 0.58 0.43 -2.21", "Ti -1.82 -1.33 -2.28", "Ti 1.48 -3.01 -2.19", "Ti -2.42 2.32 -2.19", "Ti 3.88 -1.24 -2.08", "Ti -0.01 4.07 -2.08", "O -3.72 -1.19 -2.11", "O -2.26 -3.19 -2.11", "O 4.97 -0.38 -0.92", "O 1.14 4.86 -0.92"]}}, "lone_adatom": {"binding_against_the_free_atom_eV": {"r²SCAN+rVV10": 3.37, "PBEsol": 4.08, "rev-vdW-DF2": 3.29}, "in_r²SCAN+rVV10": {"each_atom's_nearest_in_the_slab_ang": ["O 1.97, O 1.97, O 2.11, O 2.11, O 2.12, O 2.12"], "heights_over_the_clean_slab's_highest_atom_but_H_ang": [-2.76], "largest_move_of_a_slab_atom_but_H_ang": 0.29, "bader_charge_e": 0.99, "atoms'_Hirshfeld_moments_muB": [1.9], "moment_of_the_cell_muB": 2.0, "work_function_eV": 5.12}}, "free_atom's_unpaired_electrons": {"r²SCAN+rVV10": 3.0, "PBEsol": 3.0, "rev-vdW-DF2": 3.0, "HSE06+D3(BJ)": 3.0}, "bulk_metal_cohesive_energy_eV": {"r²SCAN+rVV10": 4.89, "PBEsol": 5.82, "rev-vdW-DF2": 5.17}, "fcc_Co_over_the_hcp_that_is_the_reference_eV": {"r²SCAN+rVV10": -0.04, "PBEsol": 0.02, "rev-vdW-DF2": 0.02}, "clean_slab_in_r²SCAN+rVV10": {"band_edges_from_the_vacuum_on_a_2x2_mesh_through_Gamma_eV": [-7.53, -5.3]}, "other_runs": "Those of the lone adatom, the clean slab and the other references are in this pair's record of two atoms, and each smaller cluster's in its own.", "notes_on_the_results": {"doubts": ["The lone adatom lies 2.8 Å below the slab's highest atom but H, and so in the surface or a hollow of it.", "In r²SCAN+rVV10 the lone adatom has sunk into the surface, while 5 of the 5 atoms of the cluster that the energies use lie over 1.5 Å higher. So its bindings against lone adatoms include the cost of bringing those up, and don't say how atoms bind when they meet on top of the surface.", "The lowest clusters of 2 and 3 lie at another depth than this size's, by over 1.5 Å. So a binding that counts from such a one includes a change of place, and can be large and of either sign.", "No energy in HSE06+D3(BJ) is given that would use r²SCAN+rVV10's flat cluster of 2. ", "No energy in rev-vdW-DF2 is given that would use r²SCAN+rVV10's flat cluster of 3. ", "The program questioned the state or energy of the lone adatom in HSE06+D3(BJ) (changed_filling, excitonic_instability), the flat cluster of 4 in HSE06+D3(BJ) (dispersion_reference_change, excitonic_instability) and the heaped cluster of 4 in HSE06+D3(BJ) (dispersion_reference_change, excitonic_instability)."]}, "run_times": ["relaxations with a learned potential, and not DFT, 5 runs (131 atoms): 1 to 32 s each on one shared H100.", "search for a cluster's structures on the learned potential PET-MAD-S v1.6.0 (131 atoms): 1,463 s on 8 vCPUs (AMD EPYC).", "search for a cluster's structures on the learned potential PET-OMat-S v1.0.0 (131 atoms): 738 s on 8 vCPUs (AMD EPYC).", "r²SCAN+rVV10 points of a first look at a cluster, in the DFT code, 10 runs (131 atoms): 172 to 1,228 s each on 8 vCPUs (AMD EPYC, AMD EPYC 9755, Intel Xeon).", "r²SCAN+rVV10 points of a first look at a cluster (first steps chosen on PET-MAD-S v1.6.0, corrected to them), in the DFT code, 7 runs (131 atoms): 279 to 1,074 s each on 8 vCPUs (AMD EPYC, AMD EPYC 9755, Intel Xeon).", "r²SCAN+rVV10 points of a first look at a cluster (first steps chosen on PET-OMat-S v1.0.0, corrected to them), in the DFT code, 6 runs (131 atoms): 299 to 724 s each on 8 vCPUs (AMD EPYC, AMD EPYC 9755).", "r²SCAN+rVV10 points that relax a cluster, in the DFT code, 4 runs (131 atoms): 199 to 1,327 s each on 8 vCPUs (AMD EPYC, AMD EPYC 9755).", "r²SCAN+rVV10 points that relax a cluster (first steps chosen on PET-OMat-S v1.0.0, corrected to them), in the DFT code, 3 runs (131 atoms): 504 to 1,795 s each on 8 vCPUs (AMD EPYC 9755, Intel Xeon).", "r²SCAN+rVV10 points that relax a cluster (first steps chosen on PET-MAD-S v1.6.0, corrected to them), in the DFT code (131 atoms): 1,190 s on 8 vCPUs (Intel Xeon).", "r²SCAN+rVV10 points that relax a cluster, with the search for lower states, in the DFT code, 2 runs (131 atoms): 3,020 to 8,109 s each on 16 vCPUs (Intel Xeon, Intel Xeon 6975P-C).", "r²SCAN+rVV10 points that relax a cluster, with the search for lower states (first steps chosen on PET-OMat-S v1.0.0, corrected to them), in the DFT code, 2 runs (131 atoms): 2,082 to 3,879 s each on 16 vCPUs (AMD EPYC, Intel Xeon).", "search for a cluster's structures at the lone adatom's depth, on the learned potential PET-MAD-S v1.6.0 (131 atoms): 248 s on 16 vCPUs (AMD EPYC).", "search for a cluster's structures at the lone adatom's depth, on the learned potential PET-OMat-S v1.0.0 (131 atoms): 287 s on 16 vCPUs (AMD EPYC).", "r²SCAN+rVV10 points of a first look at a cluster (first steps chosen on PET-MAD-S v1.6.0, corrected to them), in the DFT code, 3 runs (131 atoms): 26 to 54 s each on one H100.", "r²SCAN+rVV10 points of a first look at a cluster (first steps chosen on PET-OMat-S v1.0.0, corrected to them), in the DFT code, 3 runs (131 atoms): 24 to 41 s each on one H100.", "PBEsol points that relax a cluster, with the search for lower states, in the DFT code, 2 runs (131 atoms): 1,378 to 1,713 s each on 16 vCPUs (AMD EPYC, Intel Xeon 6975P-C).", "rev-vdW-DF2 points that relax a cluster, with the search for lower states, in the DFT code, 2 runs (131 atoms): 1,825 to 2,080 s each on 16 vCPUs (Intel Xeon).", "r²SCAN+rVV10 single points of a cluster lifted off its slab, with the search for lower states, in the DFT code, 2 runs (5 atoms): 666 to 1,729 s each on 8 vCPUs (AMD EPYC 9755, Intel Xeon)."]}